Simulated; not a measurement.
{"material": "amorphous Al₆₂Si₃₈ oxynitride with 31% N", "family": "silicate, aluminate and oxynitride glasses", "design": {"Al": 62, "Mg": 0, "Sr": 0, "La": 0, "Y": 0, "Sc": 0, "Ta": 0, "Ti": 0, "nitrogen": 31}, "nominal_atomic_percent": {"Al": 25.17, "Si": 15.43, "O": 40.99, "N": 18.41}, "method": "One small cell of this glass, which a learned potential quenched from the melt. r²SCAN in the DFT code relaxed the atoms without spin, in a cell whose volume the potential had set, and HSE06 was run on the result. A gap lies between a cell's highest filled and lowest empty levels at Γ, so tail and defect states count. The formation energy is from the elements' crystals and O₂ and N₂ molecules, with no correction. The quench is many orders of magnitude faster than any real melt's, and the glass has no hydrogen or pores, so a deposited film may be denser or lighter. This composition may crystallise, unmix or lose nitrogen when it is really melted.", "check_against_measurements": "None of these values has been checked against measurements.", "atoms_in_the_cell": {"Al": 19, "N": 15, "O": 32, "Si": 13}, "shows_crystalline_order": false, "formation_energy_ev_per_atom": -2.39, "r2scan_gap_ev": 3.772, "hse06_gap_ev": 4.686, "relaxation": {"converged": true, "steps": 8, "energy_change_ev": -0.087, "largest_force_left_ev_per_angstrom": 0.01}, "structure_from_the_learned_potential": {"cubic_cell_side_angstrom": 9.801, "positions_angstrom": {"Al": [[5.482, 7.216, 4.56], [4.156, 4.21, 4.942], [7.938, 1.386, 7.857], [7.984, 0.32, 1.087], [3.786, 9.112, 6.298], [0.818, 1.24, 2.805], [3.563, 6.661, 2.657], [0.154, 4.56, 5.233], [4.645, 3.86, 1.502], [0.478, 0.094, 9.536], [4.332, 2.288, 6.775], [7.008, 7.334, 2.47], [4.439, 7.969, 9.401], [8.926, 7.908, 8.371], [5.342, 9.436, 2.318], [2.141, 7.55, 7.695], [7.075, 3.356, 9.703], [0.441, 2.86, 0.091], [8.581, 7.522, 5.203]], "N": [[2.017, 3.316, 9.039], [6.479, 0.191, 8.009], [5.135, 7.626, 2.743], [7.936, 0.765, 6.06], [8.382, 3.578, 5.457], [7.788, 7.848, 6.862], [2.435, 5.895, 8.433], [8.379, 6.206, 8.737], [4.951, 1.034, 3.458], [5.625, 3.02, 5.533], [5.423, 8.618, 5.726], [3.038, 3.089, 3.941], [4.346, 1.708, 8.472], [6.864, 1.604, 0.381], [3.018, 4.97, 1.775]], "O": [[0.207, 6.409, 5.371], [3.553, 8.574, 7.987], [2.302, 0.487, 3.288], [3.477, 1.028, 5.739], [6.558, 5.346, 6.745], [8.776, 3.947, 0.35], [0.693, 5.907, 0.699], [4.297, 5.884, 4.503], [4.96, 9.458, 0.495], [5.531, 3.72, 3.034], [3.238, 7.222, 0.735], [7.129, 9.092, 2.182], [1.133, 2.808, 1.839], [3.834, 2.368, 1.116], [7.234, 3.088, 7.868], [8.029, 6.254, 1.636], [2.122, 7.267, 3.402], [0.882, 4.626, 3.661], [3.544, 3.917, 6.728], [0.144, 1.729, 4.304], [9.672, 0.619, 1.489], [9.78, 8.592, 4.45], [5.725, 7.05, 8.683], [9.464, 1.596, 8.803], [8.62, 9.06, 9.615], [0.795, 8.465, 8.337], [1.019, 4.261, 6.68], [7.255, 6.978, 4.21], [5.794, 4.393, 0.33], [7.467, 1.896, 3.584], [2.285, 8.028, 5.924], [2.055, 0.76, 9.756]], "Si": [[1.243, 7.607, 4.661], [5.942, 2.364, 3.835], [2.299, 5.875, 0.367], [6.996, 3.808, 6.365], [5.61, 0.856, 9.263], [8.889, 5.64, 0.442], [6.963, 6.515, 7.83], [2.0, 3.882, 2.804], [3.382, 1.405, 4.017], [6.79, 9.296, 6.523], [3.051, 2.024, 9.543], [2.226, 4.349, 7.702], [8.481, 1.907, 4.902]]}}, "structure_relaxed_by_dft": {"cubic_cell_side_angstrom": 9.801, "positions_angstrom": {"Al": [[5.466, 7.197, 4.556], [4.16, 4.201, 4.983], [7.928, 1.385, 7.882], [7.969, 0.325, 1.096], [3.795, 9.106, 6.282], [0.818, 1.231, 2.81], [3.523, 6.683, 2.586], [0.162, 4.551, 5.231], [4.66, 3.866, 1.523], [0.469, 0.123, 9.528], [4.366, 2.252, 6.797], [6.999, 7.316, 2.456], [4.44, 7.958, 9.38], [8.928, 7.926, 8.353], [5.338, 9.421, 2.325], [2.132, 7.558, 7.678], [7.042, 3.358, 9.716], [0.438, 2.886, 0.109], [8.579, 7.507, 5.201]], "N": [[2.029, 3.376, 9.09], [6.434, 0.221, 7.978], [5.12, 7.597, 2.728], [7.955, 0.787, 6.078], [8.389, 3.581, 5.466], [7.779, 7.857, 6.857], [2.429, 5.892, 8.378], [8.399, 6.222, 8.728], [4.953, 1.032, 3.45], [5.635, 2.997, 5.533], [5.427, 8.621, 5.692], [3.043, 3.094, 3.961], [4.324, 1.722, 8.512], [6.848, 1.602, 0.384], [3.028, 4.963, 1.777]], "O": [[0.212, 6.41, 5.4], [3.548, 8.573, 7.973], [2.311, 0.48, 3.288], [3.488, 1.019, 5.739], [6.57, 5.343, 6.747], [8.754, 3.954, 0.347], [0.708, 5.874, 0.677], [4.295, 5.871, 4.567], [4.957, 9.436, 0.494], [5.581, 3.721, 3.025], [3.213, 7.188, 0.688], [7.123, 9.077, 2.186], [1.138, 2.811, 1.86], [3.825, 2.384, 1.164], [7.208, 3.088, 7.882], [8.059, 6.273, 1.624], [2.114, 7.286, 3.395], [0.901, 4.659, 3.663], [3.563, 3.871, 6.755], [0.164, 1.756, 4.306], [9.663, 0.598, 1.502], [9.76, 8.587, 4.444], [5.742, 7.051, 8.69], [9.477, 1.637, 8.81], [8.596, 9.11, 9.562], [0.796, 8.479, 8.332], [1.041, 4.196, 6.654], [7.248, 6.969, 4.202], [5.776, 4.411, 0.328], [7.478, 1.868, 3.605], [2.278, 8.032, 5.911], [2.039, 0.801, 9.795]], "Si": [[1.229, 7.605, 4.654], [5.955, 2.358, 3.821], [2.312, 5.793, 0.313], [7.0, 3.801, 6.372], [5.594, 0.851, 9.266], [8.902, 5.639, 0.43], [6.974, 6.519, 7.823], [2.012, 3.886, 2.822], [3.388, 1.411, 4.013], [6.777, 9.315, 6.508], [3.048, 2.056, 9.593], [2.229, 4.332, 7.684], [8.502, 1.914, 4.907]]}}, "run_times": ["a learned potential's quench at 7 K/ps in LAMMPS, 4 melts to a run, 4 runs (399 atoms): 3,775 to 6,707 s each on 4 vCPUs (AMD EPYC).", "a learned potential's quench of 6 small cells in LAMMPS (81 atoms): 365 s on 4 vCPUs (AMD EPYC).", "r²SCAN relaxation, 6 runs (79 to 81 atoms): 22 to 42 s each on 16 vCPUs (Intel Xeon).", "r²SCAN single point, 6 runs (79 to 81 atoms): 8 to 13 s each on 16 vCPUs (Intel Xeon).", "HSE06 single point, 6 runs (79 to 81 atoms): 20 to 28 s each on 16 vCPUs (Intel Xeon)."]}